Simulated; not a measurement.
{"series": "On amorphous HfF₄, one Hf atom takes 2 of a neutral base", "what_changes": "the ligand", "about": "These values are gathered from the members' own records, and the series may have further members that aren't given here. A pair of members is compared in the methods that have both. The methods disagree on it if two put it in opposite orders, each by more than any stated margin, and it's otherwise too close to tell if one is within that margin. Signs are counted likewise. A percentage is null where the mean size is within the margin. Agreement between methods doesn't show that they're right.", "quantities": [{"quantity": "the energy to take up the last ligand, in eV", "methods_and_checks": ["A model of a step in thermal atomic layer etching. Materials and reagents are varied systematically, so this pair needn't be a known or workable etch. Each value is the energy of its equation's right side less the left, so a large positive one is a very unfavourable step. What isn't in square brackets is a gas. Each gas is the one written molecule, though some would condense or form dimers, as those of Al and Ga do strongly. Plane-wave PAW DFT, with no zero-point terms. Learned potentials proposed the structures, r²SCAN+rVV10 converged them, and any other method is a single point on those. RPBE has no dispersion term, so can put a state that dispersion binds, as it does a large adsorbed molecule, far too high. This sort of step hasn't been checked against measurements on surfaces. With two or more ligands on the atom, one search alone can miss a far lower form. "], "members": [{"member": "CO", "note": "[Hf with 1 CO] + CO → [Hf with 2 CO]. By a learned potential, the surface with 2 CO on its Hf atom is metastable by about 0.3 eV. Its own record lists a doubt.", "r²SCAN+rVV10": -0.14, "HSE06-D3(BJ)": 0.02, "rev-vdW-DF2": 0.01, "RPBE": 0.61, "ωB97M-V": -0.05}, {"member": "NH₃", "note": "[Hf with 1 NH₃] + NH₃ → [Hf with 2 NH₃]. Its own record lists a doubt.", "r²SCAN+rVV10": -1.17, "HSE06-D3(BJ)": -1.08, "rev-vdW-DF2": -1.01, "RPBE": -0.41, "ωB97M-V": -1.12}, {"member": "PMe₃", "note": "[Hf with 1 PMe₃] + PMe₃ → [Hf with 2 PMe₃]. PMe₃ is trimethylphosphine. By a learned potential, the surface with 2 PMe₃ on its Hf atom is metastable by about 0.4 eV. Its own record lists a doubt.", "HSE06-D3(BJ)": -0.54, "rev-vdW-DF2": -0.34, "ωB97M-V": -0.52}, {"member": "py", "note": "[Hf with 1 py] + pyridine → [Hf with 2 py]. py is pyridine. By a learned potential, the surface with 2 py on its Hf atom is metastable by about 0.3 eV. Its own record lists a doubt.", "r²SCAN+rVV10": -1.03, "HSE06-D3(BJ)": -0.96, "RPBE": 0.22, "ωB97M-V": -1.05}]}, {"quantity": "the energy for the atom to leave with its ligands, in eV", "methods_and_checks": ["A model of a step in thermal atomic layer etching. Materials and reagents are varied systematically, so this pair needn't be a known or workable etch. Each value is the energy of its equation's right side less the left, so a large positive one is a very unfavourable step. What isn't in square brackets is a gas. Each gas is the one written molecule, though some would condense or form dimers, as those of Al and Ga do strongly. Plane-wave PAW DFT, with no zero-point terms. Learned potentials proposed the structures, r²SCAN+rVV10 converged them, and any other method is a single point on those. RPBE has no dispersion term, so can put a state that dispersion binds, as it does a large adsorbed molecule, far too high. This sort of step hasn't been checked against measurements on surfaces. With two or more ligands on the atom, one search alone can miss a far lower form. "], "members": [{"member": "CO", "note": "[Hf with 2 CO] → [vacancy] + HfF₄(CO)₂. By a learned potential, the surface with 2 CO on its Hf atom is metastable by about 0.3 eV. Its own record lists a doubt.", "r²SCAN+rVV10": 3.04, "HSE06-D3(BJ)": 2.63, "rev-vdW-DF2": 2.14, "RPBE": -0.06, "ωB97M-V": 3.02}, {"member": "NH₃", "note": "[Hf with 2 NH₃] → [vacancy] + HfF₄(NH₃)₂. Its own record lists a doubt.", "r²SCAN+rVV10": 3.87, "HSE06-D3(BJ)": 3.56, "rev-vdW-DF2": 3.0, "ωB97M-V": 3.87}, {"member": "PMe₃", "note": "[Hf with 2 PMe₃] → [vacancy] + HfF₄(PMe₃)₂. By a learned potential, the surface with 2 PMe₃ on its Hf atom is metastable by about 0.4 eV. Its own record lists a doubt.", "r²SCAN+rVV10": 3.37, "HSE06-D3(BJ)": 3.17, "rev-vdW-DF2": 2.46, "ωB97M-V": 3.43}, {"member": "py", "note": "[Hf with 2 py] → [vacancy] + HfF₄(py)₂. By a learned potential, the surface with 2 py on its Hf atom is metastable by about 0.3 eV. Its own record lists a doubt.", "r²SCAN+rVV10": 3.6, "HSE06-D3(BJ)": 3.33, "rev-vdW-DF2": 2.68, "RPBE": 0.08, "ωB97M-V": 3.66}]}, {"quantity": "the energy of the whole removal from this site, in eV", "methods_and_checks": ["A model of a step in thermal atomic layer etching. Materials and reagents are varied systematically, so this pair needn't be a known or workable etch. Each value is the energy of its equation's right side less the left, so a large positive one is a very unfavourable step. What isn't in square brackets is a gas. Each gas is the one written molecule, though some would condense or form dimers, as those of Al and Ga do strongly. Plane-wave PAW DFT, with no zero-point terms. Learned potentials proposed the structures, r²SCAN+rVV10 converged them, and any other method is a single point on those. RPBE has no dispersion term, so can put a state that dispersion binds, as it does a large adsorbed molecule, far too high. This sort of step hasn't been checked against measurements on surfaces. With two or more ligands on the atom, one search alone can miss a far lower form. "], "members": [{"member": "CO", "note": "[surface] + 2 CO → [vacancy] + HfF₄(CO)₂. Its own record lists a doubt.", "r²SCAN+rVV10": 2.34, "HSE06-D3(BJ)": 2.18, "rev-vdW-DF2": 1.73, "ωB97M-V": 2.49}, {"member": "NH₃", "note": "[surface] + 2 NH₃ → [vacancy] + HfF₄(NH₃)₂. Its own record lists a doubt.", "r²SCAN+rVV10": 0.95, "HSE06-D3(BJ)": 0.82, "rev-vdW-DF2": 0.45, "ωB97M-V": 1.03}, {"member": "PMe₃", "note": "[surface] + 2 PMe₃ → [vacancy] + HfF₄(PMe₃)₂. Its own record lists a doubt.", "r²SCAN+rVV10": 1.22, "HSE06-D3(BJ)": 0.99, "rev-vdW-DF2": 0.72, "RPBE": -0.05, "ωB97M-V": 1.36}, {"member": "py", "note": "[surface] + 2 pyridine → [vacancy] + HfF₄(py)₂. Its own record lists a doubt.", "r²SCAN+rVV10": 0.72, "HSE06-D3(BJ)": 0.6, "rev-vdW-DF2": 0.22, "RPBE": -0.46, "ωB97M-V": 0.77}]}]}